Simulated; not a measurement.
{"formula": "Cu6GeMoS8", "space_group": "P6_3mc", "property": "orbital make-up of the electronic states", "method": {"name": "r²SCAN, with Löwdin's projections of the states", "program": "our DFT code", "known_error": "In our tests on 61 crystals, our DFT code and VASP agreed within 0.05 eV on a centre and 1 point on a share nine times in ten, but another choice of orbitals often changes a share by 10 to 60% of itself, and typically moves a centre by 0.1 eV, or by 0.3 for an early metal's d and 0.7 for a metal's p."}, "notes": ["Our DFT code projects the states on free atoms' orbitals, made orthogonal by Löwdin's method, and our own script averages over energy, so counts and shares are approximate.", "A shell's centre is the mean energy of the middle 80% of its filled states, over all its element's atoms, and its marks are the means around their 10% and 90% points. Its count includes its share of the bonds, so a formally empty shell has one too.", "Energies are from the valence-band top, and states are counted down to −12 eV, or −17 for Ge 4s, Ge 4p, Mo 4d and S 3p. A shell may have gaps between its marks, so its centre is a mean and needn't be a level. Weight in a distant band can pull a mark far out, and the centre too.", "The shares of the highest filled and the lowest empty state are means over any states that are degenerate with them. Those within 0.3 eV can differ, since a flatter band nearby can outweigh that state.", "The rest of the states lies in shells that aren't named, such as most elements' outer s, or in no orbital, as between the atoms. Most metals' empty p shells aren't projected on, so their neighbours' counts and shares take in part of that weight.", "The remaining notes are on the crystal's structure and ground state.", "r²SCAN puts Cu's and Ag's filled d levels too high, so such a compound's gap is typically 0.6 to 1.1 eV too narrow, and can close."], "values": {"filled_shells": {"Cu 3d": {"electrons_per_atom": 9.7, "centre_eV": -2.34, "lower_mark_eV": -4.3, "upper_mark_eV": -1.0}, "Ge 4s": {"electrons_per_atom": 1.3, "centre_eV": -10.53, "lower_mark_eV": -15.0, "upper_mark_eV": -5.8}, "Ge 4p": {"electrons_per_atom": 2.1, "centre_eV": null, "lower_mark_eV": null, "upper_mark_eV": -2.2}, "Mo 4d": {"electrons_per_atom": 5.2, "centre_eV": -4.36, "lower_mark_eV": null, "upper_mark_eV": -1.5}, "S 3p": {"electrons_per_atom": 4.7, "centre_eV": -4.06, "lower_mark_eV": -6.1, "upper_mark_eV": -0.9}}, "shares_within_0.3_eV_of_the_valence_band_top_percent": {"S 3p": 47, "Cu 3d": 46, "Mo 4d": 3, "the rest": 3}, "shares_within_0.3_eV_of_the_conduction_band_bottom_percent": {"Mo 4d": 43, "S 3p": 35, "Cu 3d": 16, "Ge 4p": 1, "the rest": 5}, "shares_of_the_highest_filled_state_percent": {"S 3p": 48, "Cu 3d": 44, "Mo 4d": 4, "the rest": 4}, "shares_of_the_lowest_empty_state_percent": {"Mo 4d": 45, "S 3p": 31, "Cu 3d": 16, "Ge 4p": 1, "the rest": 7}}, "structure": {"cell": {"a": 7.507, "c": 12.339}, "sites": [["Cu", "6c", 0.1621, 0.8379, 0], ["Cu", "6c", 0.4975, 0.5025, 0.2497], ["Ge", "2a", 0, 0, 0.2476], ["Mo", "2b", "1/3", "2/3", 0.8767], ["S", "2a", 0, 0, 0.4295], ["S", "2b", "1/3", "2/3", 0.6942], ["S", "6c", 0.1641, 0.8359, 0.1856], ["S", "6c", 0.497, 0.503, 0.9367]], "relaxed_in": "r²SCAN", "starting_structure": "a guess, made by putting other elements into another crystal's structure, and relaxing or resizing it with learned potentials"}, "ground_state": {"method": "r²SCAN", "program": "our DFT code", "energy_above_hull_meV_per_atom": 0, "magnetic_order": "none"}, "notes_on_the_results": {"notes": ["Part of Ge 4p lies far down, among the s bands, which pull its lower mark down to −13.7 eV, and can pull its centre too, which comes out at −6.97 eV, so neither is given as a value.", "Part of Mo 4d lies far down, among the s bands, which pull its lower mark down to −8.8 eV, so that isn't given as a value."]}, "run_times": {"this_property": ["Our DFT code, r²SCAN single point with density of states (32 atoms, 48 k-points, 405-point k-mesh for the density of states): 90 s on 16 vCPUs (AMD EPYC)."]}}